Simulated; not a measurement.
{"series": "Adsorption of the compounds SiX4 on bare α-Al₂O₃(0001)", "what_changes": "the ligands", "about": "These values are gathered from the members' own records, and the series may have further members that aren't given here. A pair of members is compared in the methods that have both. The methods disagree on it if two put it in opposite orders, each by more than any stated margin, and it's otherwise too close to tell if one is within that margin. Signs are counted likewise. A percentage is null where the mean size is within the margin. Agreement between methods doesn't show that they're right.", "quantities": [{"quantity": "adsorption energy, in eV", "methods_and_checks": ["Plane-wave PAW DFT, with one adsorbate in a periodic slab's cell. A learned potential proposed the poses, r²SCAN+rVV10 relaxed the best, and the other functionals took its lowest structure, which they relaxed again on metals and left as it was elsewhere, so another form may be lower in them. Each value is for the lowest structure found in which the adsorbate stays whole, counted from the clean slab and the free adsorbate, and is negative for binding. A member that reacted in every start, or in effect in its lowest structure, is missing. Reactions weren't searched for and no barrier was calculated, so a member with no remark on a lower product may be only metastable too. Members can also differ in their cell, as each one's coverage shows, and unlike surfaces in their slab's thickness and in how fully they're ended."], "members": [{"member": "SiH4", "note": "0.7 per nm²; H partly bonded to the surface's Al at 1.88 Å; the search also met a lower product of a reaction, at -1.11 eV in r²SCAN+rVV10; its class is unchecked against measurements", "r²SCAN+rVV10": -0.54, "rev-vdW-DF2": -0.48, "RPBE-D3": -0.49, "HSE06-D3": -0.64, "ωB97M-V": -0.53}, {"member": "SiF4", "note": "0.7 per nm²; Si bonded to the surface's O at 1.66 Å, with 1 Si–F bond much stretched, with 1 Al–O bond of the slab opened; its class is unchecked against measurements; its own record has a doubt", "r²SCAN+rVV10": -2.3, "rev-vdW-DF2": -2.01, "RPBE-D3": -1.83, "HSE06-D3": -2.2, "ωB97M-V": -2.25}, {"member": "SiCl4", "note": "0.7 per nm²; Cl bonded to the surface's Al at 2.48 Å; the search also met a lower product of a reaction, at -2.23 eV in r²SCAN+rVV10; its class is unchecked against measurements", "r²SCAN+rVV10": -0.71, "rev-vdW-DF2": -0.61, "RPBE-D3": -0.64, "HSE06-D3": -0.9, "ωB97M-V": -0.74}, {"member": "SiBr4", "note": "0.7 per nm²; Br partly bonded to the surface's Al at 2.91 Å; the search also met a lower product of a reaction, at -3.65 eV in r²SCAN+rVV10; its class is unchecked against measurements", "r²SCAN+rVV10": -0.81, "rev-vdW-DF2": -0.69, "RPBE-D3": -0.74, "HSE06-D3": -1.09, "ωB97M-V": -0.86}, {"member": "SiI4", "note": "0.7 per nm²; I bonded to the surface's Al at 2.98 Å; the search also met a lower product of a reaction, at -2.99 eV in r²SCAN+rVV10; its class is unchecked against measurements", "r²SCAN+rVV10": -1.06, "rev-vdW-DF2": -0.94, "RPBE-D3": -1.0, "HSE06-D3": -1.5, "ωB97M-V": -1.09}, {"member": "SiMe4", "note": "0.7 per nm²; C partly bonded to the surface's Al at 2.38 Å; its class is unchecked against measurements", "r²SCAN+rVV10": -0.8, "rev-vdW-DF2": -0.66, "RPBE-D3": -0.72, "HSE06-D3": -0.93, "ωB97M-V": -0.8}, {"member": "Si(OEt)4", "note": "0.7 per nm²; O bonded to the surface's Al at 1.78 Å, with 1 Al–O bond of the slab opened; its class is unchecked against measurements", "r²SCAN+rVV10": -3.41, "rev-vdW-DF2": -2.98, "RPBE-D3": -2.88, "HSE06-D3": -3.57, "ωB97M-V": -3.51}], "agreement": {"margin": 0.05, "all methods": {"on_each_member's_sign": {"agree": 7, "disagree": 0}, "on_each_pair's_order": {"agree": 19, "disagree": 0, "too_close_to_tell": 2}}, "rev-vdW-DF2 against r²SCAN+rVV10": {"on_each_member's_sign": {"agree": 7, "disagree": 0}, "on_each_pair's_order": {"agree": 19, "disagree": 0, "too_close_to_tell": 2}, "mean_difference": 0.18, "mean_absolute_difference_as_percent_of_the_mean_size": 13.1, "mean_absolute_difference_in_changes_between_members_as_percent_of_their_mean_size": 12.5}, "RPBE-D3 against r²SCAN+rVV10": {"on_each_member's_sign": {"agree": 7, "disagree": 0}, "on_each_pair's_order": {"agree": 20, "disagree": 0, "too_close_to_tell": 1}, "mean_difference": 0.19, "mean_absolute_difference_as_percent_of_the_mean_size": 13.8, "mean_absolute_difference_in_changes_between_members_as_percent_of_their_mean_size": 18.8}, "HSE06-D3 against r²SCAN+rVV10": {"on_each_member's_sign": {"agree": 7, "disagree": 0}, "on_each_pair's_order": {"agree": 19, "disagree": 0, "too_close_to_tell": 2}, "mean_difference": -0.171, "mean_absolute_difference_as_percent_of_the_mean_size": 14.5, "mean_absolute_difference_in_changes_between_members_as_percent_of_their_mean_size": 16.9}, "ωB97M-V against r²SCAN+rVV10": {"on_each_member's_sign": {"agree": 7, "disagree": 0}, "on_each_pair's_order": {"agree": 20, "disagree": 0, "too_close_to_tell": 1}, "mean_difference": -0.0214, "mean_absolute_difference_as_percent_of_the_mean_size": 2.8, "mean_absolute_difference_in_changes_between_members_as_percent_of_their_mean_size": 5.0}}}]}